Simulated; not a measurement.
{"series": "Adsorption of SiF4 on H-ended (100) faces", "what_changes": "the semiconductor", "about": "These values are gathered from the members' own records, and the series may have further members that aren't given here. A pair of members is compared in the methods that have both. The methods disagree on it if two put it in opposite orders, each by more than any stated margin, and it's otherwise too close to tell if one is within that margin. Signs are counted likewise. A percentage is null where the mean size is within the margin. Agreement between methods doesn't show that they're right.", "quantities": [{"quantity": "adsorption energy, in eV", "methods_and_checks": ["Plane-wave PAW DFT, with one adsorbate in a periodic slab's cell. A learned potential proposed the poses, r²SCAN+rVV10 relaxed the best, and the other functionals took its lowest structure, which they relaxed again on metals and left as it was elsewhere, so another form may be lower in them. Each value is for the lowest structure found in which the adsorbate stays whole, counted from the clean slab and the free adsorbate, and is negative for binding. A member that reacted in every start, or in effect in its lowest structure, is missing. Reactions weren't searched for and no barrier was calculated, so a member with no remark on a lower product may be only metastable too. Members can also differ in their cell, as each one's coverage shows, and unlike surfaces in their slab's thickness and in how fully they're ended."], "members": [{"member": "Si(100)-(2×1), with one H on each dimer atom", "note": "0.8 per nm²; no bond to the surface; its class is unchecked against measurements", "r²SCAN+rVV10": -0.25, "rev-vdW-DF2": -0.19, "RPBE-D3": -0.17, "HSE06-D3": -0.27, "ωB97M-V": -0.27}, {"member": "Si₀.₅Ge₀.₅(100)-(2×1), with one H on each dimer atom", "note": "0.8 per nm²; no bond to the surface; its class is unchecked against measurements", "r²SCAN+rVV10": -0.26, "rev-vdW-DF2": -0.19, "RPBE-D3": -0.19, "HSE06-D3": -0.28, "ωB97M-V": -0.27}, {"member": "Ge(100)-(2×1), with one H on each dimer atom", "note": "0.8 per nm²; no bond to the surface; its class is unchecked against measurements", "r²SCAN+rVV10": -0.26, "rev-vdW-DF2": -0.19, "RPBE-D3": -0.2, "HSE06-D3": -0.29, "ωB97M-V": -0.28}], "agreement": {"margin": 0.05, "all methods": {"on_each_member's_sign": {"agree": 3, "disagree": 0}, "on_each_pair's_order": {"agree": 0, "disagree": 0, "too_close_to_tell": 3}}, "rev-vdW-DF2 against r²SCAN+rVV10": {"on_each_member's_sign": {"agree": 3, "disagree": 0}, "on_each_pair's_order": {"agree": 0, "disagree": 0, "too_close_to_tell": 3}, "mean_difference": 0.0667, "mean_absolute_difference_as_percent_of_the_mean_size": 26.0, "mean_absolute_difference_in_changes_between_members_as_percent_of_their_mean_size": null}, "RPBE-D3 against r²SCAN+rVV10": {"on_each_member's_sign": {"agree": 3, "disagree": 0}, "on_each_pair's_order": {"agree": 0, "disagree": 0, "too_close_to_tell": 3}, "mean_difference": 0.07, "mean_absolute_difference_as_percent_of_the_mean_size": 27.3, "mean_absolute_difference_in_changes_between_members_as_percent_of_their_mean_size": null}, "HSE06-D3 against r²SCAN+rVV10": {"on_each_member's_sign": {"agree": 3, "disagree": 0}, "on_each_pair's_order": {"agree": 0, "disagree": 0, "too_close_to_tell": 3}, "mean_difference": -0.0233, "mean_absolute_difference_as_percent_of_the_mean_size": 9.1, "mean_absolute_difference_in_changes_between_members_as_percent_of_their_mean_size": null}, "ωB97M-V against r²SCAN+rVV10": {"on_each_member's_sign": {"agree": 3, "disagree": 0}, "on_each_pair's_order": {"agree": 0, "disagree": 0, "too_close_to_tell": 3}, "mean_difference": -0.0167, "mean_absolute_difference_as_percent_of_the_mean_size": 6.5, "mean_absolute_difference_in_changes_between_members_as_percent_of_their_mean_size": null}}}]}